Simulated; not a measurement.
{"series": "Thermal ALD from Ir(EtCp)(cod) and CH3OH", "what_changes": "the film or its face", "about": "These values are gathered from the members' own records, and the series may have further members that aren't given here. A pair of members is compared in the methods that have both. The methods disagree on it if two put it in opposite orders, each by more than any stated margin, and it's otherwise too close to tell if one is within that margin. Signs are counted likewise. A percentage is null where the mean size is within the margin. Agreement between methods doesn't show that they're right.", "quantities": [{"quantity": "the lowest temperature at which one dose of the precursor by itself leaves a C atom a nm² in broken ligands, in K", "methods_and_checks": ["Our own mean-field simulations of thermal ALD on one face of the film, every 25 °C from 50 to 650 °C, with rate constants from plane-wave DFT: rev-vdW-DF2's structures and vibrations, and each functional's single points. Doses are 10 Pa of the precursor for 2 s and 100 Pa of each co-reactant for 10 s. optB88-vdW is close kin to rev-vdW-DF2, and RPBE has no dispersion, which can give a molecule a false barrier to landing. The model has only the film's own surface and buries free carbon only where a quantity says so, so it can miss the decomposition that ends a real window. It assumes that by-products never return, so that an uphill cycle can run, that a dose of Si or B limits itself, and that just one layer of a compound film can react in a cycle, and mixes freely. It also assumes that H and a co-reactant's own species don't crowd the precursor's, though in DFT's layers they do. Many windows rest on that, so a note gives rev-vdW-DF2's value with shared crowding where it differs. Each cycle has its own list of steps, whose choice can change a carbon-bearing precursor's growth hundreds of times, and decide whether there is any. A full layer can jam, since a step's products need their whole size in it, which can give a false lack of growth. Growth can be very sensitive to those sizes: making one residue 7% smaller cut one cycle's a hundredfold, and giving fragments that differ only in H their own sizes, in place of one, moved some onsets by over 200 K, in several functionals alike. Growth counts as the film's where it's near its composition, the precursor doesn't go on depositing with its residues, and no one foreign solid stays favoured, with over one atom a nm² of its foreign elements on the face, through all the doses (in unlimited growth, the precursor's) of the last cycle, or of most of the last ones where they swing. One usually is after some dose, so a real film may be impure. Growth doesn't count as self-limited where a longer dose of the precursor, or of a co-reactant with Al or Zn, was found to raise the deposit steeply, to several layers. All four functionals put every checked deposition from a halide, a carbonyl or RuO4 too far uphill, by about half of its enthalpy's mean size, so a lack of growth, or etching, may be false even where they agree. This model missed our pass mark against published processes (70% of each outcome right, and temperatures within 50 K, better than guessing their median and 75% in order). So did an earlier version, whose cases guided its changes. It ran at its own doses, on flat faces, and is fitted to no case, but wasn't built blind to any. Growth counted, self-limited or not, at any temperature that the paper tried, unless one foreign solid stayed favoured. The figures are rev-vdW-DF2's. Its new cases are too few for a pass. Of 6 processes that grew the metal, it grew it in 3, but all of those are just old cases with one more dose. In 6 that grew an oxide or a nitride, it grew no metal, but nothing else either. For 7 precursors, its temperatures of decomposition were a mean 219 K from the published ones (42% of the absolute temperature; +162 K with its sign), or 120 K (23%; +40 K) if their carbon can become graphite, against 85 K for guessing their median. Many of the published ones are only upper bounds, and one is disputed. On the old cases, which are no test of the changes, it grew the metal in 19 of the 24 that did (RPBE in 4, and rev-vdW-DF2 in 2 if every adsorbate crowds every other), and wrongly in 3 of the 11 that didn't. It was off by 78 K (16%; +58 K) in 18 lowest reported temperatures of growth, against 47 K for guessing, and by 267 K (50%; +255 K) in 8 of decomposition, or 126 K (24%; +37 K) with graphite, against 86 K. Temperatures outside 50 to 650 °C count as those ends, and without graphite 9 of the 15 precursors didn't decompose below 650 °C. Most of the processes that grew the metal burn the ligands of Ru, Rh or Ir, and none confirms the model's growth from a chloride, or of a silicide or an aluminide. The model also missed our pass mark on published processes for Co, Cu, Ni, Pt, W and four nitrides, with no silicide or aluminide among them. They were listed beforehand, but the model was then changed after runs on closely related cycles, and a few weren't calculated. In rev-vdW-DF2 it grew the metal in 13 of 15 that did (7 if every adsorbate crowds every other, and 4 in RPBE), though two of those were only a Cu precursor's own decomposition. The count stayed at 13 until more of nitrogen's steps were added, which made it 14, but that came after these results had been seen, so the gain is no test. It grew the metal in just 2 of 12 more that had been set aside as poorer tests. It grew a conducting nitride in 2 of 10 that did, and only from 450 °C. Of 28 that gave an oxide, another nitride or nothing, it wrongly grew the conductor in 11 (4 with that crowding), and nothing in 14. With O₂ or O₃ as the only co-reactant, all 12 processes of Co, Cu, Ni and W really gave oxides, but it gave the metal in 7. It was off by a mean 122 K (23% of the absolute temperature; +89 K with its sign) in 11 lowest reported temperatures of growth, most of all on the nitrides, against 79 K for guessing their median. In 11 temperatures of decomposition, many only bounds and none on Cu or Ni, it was off by 264 K (51%; +264 K), or 135 K (26%; +84 K) with graphite, against 66 K. Those figures count as 650 °C the 2 that didn't grow below that, and the 7 that didn't decompose (1 with graphite)."], "members": [{"member": "Ir(100)", "note": "None up to 923 K in RPBE. Perhaps lower in rev-vdW-DF2, r²SCAN+rVV10 and optB88-vdW. The precursor's carbon has no sink in the model's main runs, so any that stays shuts the face, and limits the growth by assumption. A lack of deposition by the precursor alone, or a window's upper end, is therefore no sign that it's stable. In the other limit, if its carbon can also become graphite with no barrier, which may be too easy, the precursor alone first goes on depositing at 325 °C in rev-vdW-DF2. Only bare C atoms and chains become graphite, so any other fragments can jam the face, and delay that by over 100 K.", "rev-vdW-DF2": 323.0, "r²SCAN+rVV10": 323.0, "optB88-vdW": 323.0}, {"member": "Ir(111)", "note": "None up to 923 K in RPBE. Perhaps lower in rev-vdW-DF2, r²SCAN+rVV10 and optB88-vdW. The precursor's carbon has no sink in the model's main runs, so any that stays shuts the face, and limits the growth by assumption. A lack of deposition by the precursor alone, or a window's upper end, is therefore no sign that it's stable. In the other limit, if its carbon can also become graphite with no barrier, which may be too easy, the precursor alone first goes on depositing at 350 °C in rev-vdW-DF2. Only bare C atoms and chains become graphite, so any other fragments can jam the face, and delay that by over 100 K.", "rev-vdW-DF2": 323.0, "r²SCAN+rVV10": 323.0, "optB88-vdW": 323.0}, {"member": "Ir(211)", "note": "Perhaps lower in rev-vdW-DF2, r²SCAN+rVV10, optB88-vdW and RPBE. In the model all sites are alike, and each fragment and top has the best place that was found, so on this face every site can act as the step's edge, and the terraces have no paths of their own. As the precursor lands, a ligand already lets go of much of its hold on the metal, so its binding includes that, and its first barriers aren't those of the whole molecule. Whether a search finds such a form is partly chance, and can make similar precursors' binding differ by over 2 eV. The precursor's carbon has no sink in the model's main runs, so any that stays shuts the face, and limits the growth by assumption. A lack of deposition by the precursor alone, or a window's upper end, is therefore no sign that it's stable. In the other limit, if its carbon can also become graphite with no barrier, which may be too easy, the precursor alone first goes on depositing at 375 °C in rev-vdW-DF2. Only bare C atoms and chains become graphite, so any other fragments can jam the face, and delay that by over 100 K.", "rev-vdW-DF2": 323.0, "r²SCAN+rVV10": 323.0, "optB88-vdW": 323.0, "RPBE": 323.0}], "agreement": {"margin": 25.0, "all methods but RPBE": {"on_each_member's_sign": {"agree": 3, "disagree": 0}, "on_each_pair's_order": {"agree": 0, "disagree": 0, "too_close_to_tell": 3}}, "all methods": {"on_each_member's_sign": {"agree": 3, "disagree": 0}, "on_each_pair's_order": {"agree": 0, "disagree": 0, "too_close_to_tell": 3}}, "r²SCAN+rVV10 against rev-vdW-DF2": {"on_each_member's_sign": {"agree": 3, "disagree": 0}, "on_each_pair's_order": {"agree": 0, "disagree": 0, "too_close_to_tell": 3}, "mean_difference": 0.0, "mean_absolute_difference_as_percent_of_the_mean_size": 0.0, "mean_absolute_difference_in_changes_between_members_as_percent_of_their_mean_size": null}, "optB88-vdW against rev-vdW-DF2": {"on_each_member's_sign": {"agree": 3, "disagree": 0}, "on_each_pair's_order": {"agree": 0, "disagree": 0, "too_close_to_tell": 3}, "mean_difference": 0.0, "mean_absolute_difference_as_percent_of_the_mean_size": 0.0, "mean_absolute_difference_in_changes_between_members_as_percent_of_their_mean_size": null}}}, {"quantity": "the lowest temperature at which the precursor by itself goes on depositing if its carbon can also become graphite with no barrier, in K", "methods_and_checks": ["Our own mean-field simulations of thermal ALD on one face of the film, every 25 °C from 50 to 650 °C, with rate constants from plane-wave DFT: rev-vdW-DF2's structures and vibrations, and each functional's single points. Doses are 10 Pa of the precursor for 2 s and 100 Pa of each co-reactant for 10 s. optB88-vdW is close kin to rev-vdW-DF2, and RPBE has no dispersion, which can give a molecule a false barrier to landing. The model has only the film's own surface and buries free carbon only where a quantity says so, so it can miss the decomposition that ends a real window. It assumes that by-products never return, so that an uphill cycle can run, that a dose of Si or B limits itself, and that just one layer of a compound film can react in a cycle, and mixes freely. It also assumes that H and a co-reactant's own species don't crowd the precursor's, though in DFT's layers they do. Many windows rest on that, so a note gives rev-vdW-DF2's value with shared crowding where it differs. Each cycle has its own list of steps, whose choice can change a carbon-bearing precursor's growth hundreds of times, and decide whether there is any. A full layer can jam, since a step's products need their whole size in it, which can give a false lack of growth. Growth can be very sensitive to those sizes: making one residue 7% smaller cut one cycle's a hundredfold, and giving fragments that differ only in H their own sizes, in place of one, moved some onsets by over 200 K, in several functionals alike. Growth counts as the film's where it's near its composition, the precursor doesn't go on depositing with its residues, and no one foreign solid stays favoured, with over one atom a nm² of its foreign elements on the face, through all the doses (in unlimited growth, the precursor's) of the last cycle, or of most of the last ones where they swing. One usually is after some dose, so a real film may be impure. Growth doesn't count as self-limited where a longer dose of the precursor, or of a co-reactant with Al or Zn, was found to raise the deposit steeply, to several layers. All four functionals put every checked deposition from a halide, a carbonyl or RuO4 too far uphill, by about half of its enthalpy's mean size, so a lack of growth, or etching, may be false even where they agree. This model missed our pass mark against published processes (70% of each outcome right, and temperatures within 50 K, better than guessing their median and 75% in order). So did an earlier version, whose cases guided its changes. It ran at its own doses, on flat faces, and is fitted to no case, but wasn't built blind to any. Growth counted, self-limited or not, at any temperature that the paper tried, unless one foreign solid stayed favoured. The figures are rev-vdW-DF2's. Its new cases are too few for a pass. Of 6 processes that grew the metal, it grew it in 3, but all of those are just old cases with one more dose. In 6 that grew an oxide or a nitride, it grew no metal, but nothing else either. For 7 precursors, its temperatures of decomposition were a mean 219 K from the published ones (42% of the absolute temperature; +162 K with its sign), or 120 K (23%; +40 K) if their carbon can become graphite, against 85 K for guessing their median. Many of the published ones are only upper bounds, and one is disputed. On the old cases, which are no test of the changes, it grew the metal in 19 of the 24 that did (RPBE in 4, and rev-vdW-DF2 in 2 if every adsorbate crowds every other), and wrongly in 3 of the 11 that didn't. It was off by 78 K (16%; +58 K) in 18 lowest reported temperatures of growth, against 47 K for guessing, and by 267 K (50%; +255 K) in 8 of decomposition, or 126 K (24%; +37 K) with graphite, against 86 K. Temperatures outside 50 to 650 °C count as those ends, and without graphite 9 of the 15 precursors didn't decompose below 650 °C. Most of the processes that grew the metal burn the ligands of Ru, Rh or Ir, and none confirms the model's growth from a chloride, or of a silicide or an aluminide. The model also missed our pass mark on published processes for Co, Cu, Ni, Pt, W and four nitrides, with no silicide or aluminide among them. They were listed beforehand, but the model was then changed after runs on closely related cycles, and a few weren't calculated. In rev-vdW-DF2 it grew the metal in 13 of 15 that did (7 if every adsorbate crowds every other, and 4 in RPBE), though two of those were only a Cu precursor's own decomposition. The count stayed at 13 until more of nitrogen's steps were added, which made it 14, but that came after these results had been seen, so the gain is no test. It grew the metal in just 2 of 12 more that had been set aside as poorer tests. It grew a conducting nitride in 2 of 10 that did, and only from 450 °C. Of 28 that gave an oxide, another nitride or nothing, it wrongly grew the conductor in 11 (4 with that crowding), and nothing in 14. With O₂ or O₃ as the only co-reactant, all 12 processes of Co, Cu, Ni and W really gave oxides, but it gave the metal in 7. It was off by a mean 122 K (23% of the absolute temperature; +89 K with its sign) in 11 lowest reported temperatures of growth, most of all on the nitrides, against 79 K for guessing their median. In 11 temperatures of decomposition, many only bounds and none on Cu or Ni, it was off by 264 K (51%; +264 K), or 135 K (26%; +84 K) with graphite, against 66 K. Those figures count as 650 °C the 2 that didn't grow below that, and the 7 that didn't decompose (1 with graphite)."], "members": [{"member": "Ir(100)", "note": "No temperature can be given in RPBE. With shared crowding, 573 K. The precursor's carbon has no sink in the model's main runs, so any that stays shuts the face, and limits the growth by assumption. A lack of deposition by the precursor alone, or a window's upper end, is therefore no sign that it's stable. In the other limit, if its carbon can also become graphite with no barrier, which may be too easy, the precursor alone first goes on depositing at 325 °C in rev-vdW-DF2. Only bare C atoms and chains become graphite, so any other fragments can jam the face, and delay that by over 100 K.", "rev-vdW-DF2": 598.0, "r²SCAN+rVV10": 623.0, "optB88-vdW": 598.0}, {"member": "Ir(111)", "note": "No temperature can be given in RPBE. The precursor's carbon has no sink in the model's main runs, so any that stays shuts the face, and limits the growth by assumption. A lack of deposition by the precursor alone, or a window's upper end, is therefore no sign that it's stable. In the other limit, if its carbon can also become graphite with no barrier, which may be too easy, the precursor alone first goes on depositing at 350 °C in rev-vdW-DF2. Only bare C atoms and chains become graphite, so any other fragments can jam the face, and delay that by over 100 K.", "rev-vdW-DF2": 623.0, "r²SCAN+rVV10": 698.0, "optB88-vdW": 623.0}, {"member": "Ir(211)", "note": "In the model all sites are alike, and each fragment and top has the best place that was found, so on this face every site can act as the step's edge, and the terraces have no paths of their own. As the precursor lands, a ligand already lets go of much of its hold on the metal, so its binding includes that, and its first barriers aren't those of the whole molecule. Whether a search finds such a form is partly chance, and can make similar precursors' binding differ by over 2 eV. The precursor's carbon has no sink in the model's main runs, so any that stays shuts the face, and limits the growth by assumption. A lack of deposition by the precursor alone, or a window's upper end, is therefore no sign that it's stable. In the other limit, if its carbon can also become graphite with no barrier, which may be too easy, the precursor alone first goes on depositing at 375 °C in rev-vdW-DF2. Only bare C atoms and chains become graphite, so any other fragments can jam the face, and delay that by over 100 K.", "rev-vdW-DF2": 648.0, "r²SCAN+rVV10": 673.0, "optB88-vdW": 673.0, "RPBE": 673.0}], "agreement": {"margin": 25.0, "all methods but RPBE": {"on_each_member's_sign": {"agree": 3, "disagree": 0}, "on_each_pair's_order": {"agree": 1, "disagree": 0, "too_close_to_tell": 2}}, "all methods": {"on_each_member's_sign": {"agree": 3, "disagree": 0}, "on_each_pair's_order": {"agree": 1, "disagree": 0, "too_close_to_tell": 2}}, "r²SCAN+rVV10 against rev-vdW-DF2": {"on_each_member's_sign": {"agree": 3, "disagree": 0}, "on_each_pair's_order": {"agree": 1, "disagree": 0, "too_close_to_tell": 2}, "mean_difference": 41.7, "mean_absolute_difference_as_percent_of_the_mean_size": 6.7, "mean_absolute_difference_in_changes_between_members_as_percent_of_their_mean_size": 100.0}, "optB88-vdW against rev-vdW-DF2": {"on_each_member's_sign": {"agree": 3, "disagree": 0}, "on_each_pair's_order": {"agree": 1, "disagree": 0, "too_close_to_tell": 2}, "mean_difference": 8.33, "mean_absolute_difference_as_percent_of_the_mean_size": 1.3, "mean_absolute_difference_in_changes_between_members_as_percent_of_their_mean_size": 50.0}}}, {"quantity": "the width of the film's window of self-limited growth up to 400 °C, in K (25 for each temperature in it)", "methods_and_checks": ["Our own mean-field simulations of thermal ALD on one face of the film, every 25 °C from 50 to 650 °C, with rate constants from plane-wave DFT: rev-vdW-DF2's structures and vibrations, and each functional's single points. Doses are 10 Pa of the precursor for 2 s and 100 Pa of each co-reactant for 10 s. optB88-vdW is close kin to rev-vdW-DF2, and RPBE has no dispersion, which can give a molecule a false barrier to landing. The model has only the film's own surface and buries free carbon only where a quantity says so, so it can miss the decomposition that ends a real window. It assumes that by-products never return, so that an uphill cycle can run, that a dose of Si or B limits itself, and that just one layer of a compound film can react in a cycle, and mixes freely. It also assumes that H and a co-reactant's own species don't crowd the precursor's, though in DFT's layers they do. Many windows rest on that, so a note gives rev-vdW-DF2's value with shared crowding where it differs. Each cycle has its own list of steps, whose choice can change a carbon-bearing precursor's growth hundreds of times, and decide whether there is any. A full layer can jam, since a step's products need their whole size in it, which can give a false lack of growth. Growth can be very sensitive to those sizes: making one residue 7% smaller cut one cycle's a hundredfold, and giving fragments that differ only in H their own sizes, in place of one, moved some onsets by over 200 K, in several functionals alike. Growth counts as the film's where it's near its composition, the precursor doesn't go on depositing with its residues, and no one foreign solid stays favoured, with over one atom a nm² of its foreign elements on the face, through all the doses (in unlimited growth, the precursor's) of the last cycle, or of most of the last ones where they swing. One usually is after some dose, so a real film may be impure. Growth doesn't count as self-limited where a longer dose of the precursor, or of a co-reactant with Al or Zn, was found to raise the deposit steeply, to several layers. All four functionals put every checked deposition from a halide, a carbonyl or RuO4 too far uphill, by about half of its enthalpy's mean size, so a lack of growth, or etching, may be false even where they agree. This model missed our pass mark against published processes (70% of each outcome right, and temperatures within 50 K, better than guessing their median and 75% in order). So did an earlier version, whose cases guided its changes. It ran at its own doses, on flat faces, and is fitted to no case, but wasn't built blind to any. Growth counted, self-limited or not, at any temperature that the paper tried, unless one foreign solid stayed favoured. The figures are rev-vdW-DF2's. Its new cases are too few for a pass. Of 6 processes that grew the metal, it grew it in 3, but all of those are just old cases with one more dose. In 6 that grew an oxide or a nitride, it grew no metal, but nothing else either. For 7 precursors, its temperatures of decomposition were a mean 219 K from the published ones (42% of the absolute temperature; +162 K with its sign), or 120 K (23%; +40 K) if their carbon can become graphite, against 85 K for guessing their median. Many of the published ones are only upper bounds, and one is disputed. On the old cases, which are no test of the changes, it grew the metal in 19 of the 24 that did (RPBE in 4, and rev-vdW-DF2 in 2 if every adsorbate crowds every other), and wrongly in 3 of the 11 that didn't. It was off by 78 K (16%; +58 K) in 18 lowest reported temperatures of growth, against 47 K for guessing, and by 267 K (50%; +255 K) in 8 of decomposition, or 126 K (24%; +37 K) with graphite, against 86 K. Temperatures outside 50 to 650 °C count as those ends, and without graphite 9 of the 15 precursors didn't decompose below 650 °C. Most of the processes that grew the metal burn the ligands of Ru, Rh or Ir, and none confirms the model's growth from a chloride, or of a silicide or an aluminide. The model also missed our pass mark on published processes for Co, Cu, Ni, Pt, W and four nitrides, with no silicide or aluminide among them. They were listed beforehand, but the model was then changed after runs on closely related cycles, and a few weren't calculated. In rev-vdW-DF2 it grew the metal in 13 of 15 that did (7 if every adsorbate crowds every other, and 4 in RPBE), though two of those were only a Cu precursor's own decomposition. The count stayed at 13 until more of nitrogen's steps were added, which made it 14, but that came after these results had been seen, so the gain is no test. It grew the metal in just 2 of 12 more that had been set aside as poorer tests. It grew a conducting nitride in 2 of 10 that did, and only from 450 °C. Of 28 that gave an oxide, another nitride or nothing, it wrongly grew the conductor in 11 (4 with that crowding), and nothing in 14. With O₂ or O₃ as the only co-reactant, all 12 processes of Co, Cu, Ni and W really gave oxides, but it gave the metal in 7. It was off by a mean 122 K (23% of the absolute temperature; +89 K with its sign) in 11 lowest reported temperatures of growth, most of all on the nitrides, against 79 K for guessing their median. In 11 temperatures of decomposition, many only bounds and none on Cu or Ni, it was off by 264 K (51%; +264 K), or 135 K (26%; +84 K) with graphite, against 66 K. Those figures count as 650 °C the 2 that didn't grow below that, and the 7 that didn't decompose (1 with graphite)."], "members": [{"member": "Ir(100)", "note": "The precursor's carbon has no sink in the model's main runs, so any that stays shuts the face, and limits the growth by assumption. A lack of deposition by the precursor alone, or a window's upper end, is therefore no sign that it's stable. In the other limit, if its carbon can also become graphite with no barrier, which may be too easy, the precursor alone first goes on depositing at 325 °C in rev-vdW-DF2. Only bare C atoms and chains become graphite, so any other fragments can jam the face, and delay that by over 100 K.", "rev-vdW-DF2": 0.0, "r²SCAN+rVV10": 0.0, "optB88-vdW": 0.0, "RPBE": 0.0}, {"member": "Ir(111)", "note": "The precursor's carbon has no sink in the model's main runs, so any that stays shuts the face, and limits the growth by assumption. A lack of deposition by the precursor alone, or a window's upper end, is therefore no sign that it's stable. In the other limit, if its carbon can also become graphite with no barrier, which may be too easy, the precursor alone first goes on depositing at 350 °C in rev-vdW-DF2. Only bare C atoms and chains become graphite, so any other fragments can jam the face, and delay that by over 100 K.", "rev-vdW-DF2": 0.0, "r²SCAN+rVV10": 0.0, "optB88-vdW": 0.0, "RPBE": 0.0}, {"member": "Ir(211)", "note": "In the model all sites are alike, and each fragment and top has the best place that was found, so on this face every site can act as the step's edge, and the terraces have no paths of their own. As the precursor lands, a ligand already lets go of much of its hold on the metal, so its binding includes that, and its first barriers aren't those of the whole molecule. Whether a search finds such a form is partly chance, and can make similar precursors' binding differ by over 2 eV. The precursor's carbon has no sink in the model's main runs, so any that stays shuts the face, and limits the growth by assumption. A lack of deposition by the precursor alone, or a window's upper end, is therefore no sign that it's stable. In the other limit, if its carbon can also become graphite with no barrier, which may be too easy, the precursor alone first goes on depositing at 375 °C in rev-vdW-DF2. Only bare C atoms and chains become graphite, so any other fragments can jam the face, and delay that by over 100 K.", "rev-vdW-DF2": 0.0, "r²SCAN+rVV10": 0.0, "optB88-vdW": 0.0, "RPBE": 0.0}], "agreement": {"margin": 25.0, "all methods but RPBE": {"on_each_member's_sign": {"agree": 0, "disagree": 0, "too_close_to_tell": 3}, "on_each_pair's_order": {"agree": 0, "disagree": 0, "too_close_to_tell": 3}}, "all methods": {"on_each_member's_sign": {"agree": 0, "disagree": 0, "too_close_to_tell": 3}, "on_each_pair's_order": {"agree": 0, "disagree": 0, "too_close_to_tell": 3}}, "r²SCAN+rVV10 against rev-vdW-DF2": {"on_each_member's_sign": {"agree": 0, "disagree": 0, "too_close_to_tell": 3}, "on_each_pair's_order": {"agree": 0, "disagree": 0, "too_close_to_tell": 3}, "mean_difference": 0.0, "mean_absolute_difference_as_percent_of_the_mean_size": null, "mean_absolute_difference_in_changes_between_members_as_percent_of_their_mean_size": null}, "optB88-vdW against rev-vdW-DF2": {"on_each_member's_sign": {"agree": 0, "disagree": 0, "too_close_to_tell": 3}, "on_each_pair's_order": {"agree": 0, "disagree": 0, "too_close_to_tell": 3}, "mean_difference": 0.0, "mean_absolute_difference_as_percent_of_the_mean_size": null, "mean_absolute_difference_in_changes_between_members_as_percent_of_their_mean_size": null}, "RPBE against rev-vdW-DF2": {"on_each_member's_sign": {"agree": 0, "disagree": 0, "too_close_to_tell": 3}, "on_each_pair's_order": {"agree": 0, "disagree": 0, "too_close_to_tell": 3}, "mean_difference": 0.0, "mean_absolute_difference_as_percent_of_the_mean_size": null, "mean_absolute_difference_in_changes_between_members_as_percent_of_their_mean_size": null}}}]}